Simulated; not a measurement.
{"series": "Thermal ALD from Ru(C6H6)(chd) and Al(CH3)3", "what_changes": "the film or its face", "about": "These values are gathered from the members' own records, and the series may have further members that aren't given here. A pair of members is compared in the methods that have both. The methods disagree on it if two put it in opposite orders, each by more than any stated margin, and it's otherwise too close to tell if one is within that margin. Signs are counted likewise. A percentage is null where the mean size is within the margin. Agreement between methods doesn't show that they're right.", "quantities": [{"quantity": "the lowest temperature at which one dose of the precursor by itself leaves a C atom a nm² in broken ligands, in K", "methods_and_checks": ["Our own mean-field simulations of thermal ALD on one face of the film, every 25 °C from 50 to 650 °C, with rate constants from plane-wave DFT: rev-vdW-DF2's structures and vibrations, and each functional's single points. Doses are 10 Pa of the precursor for 2 s and 100 Pa of each co-reactant for 10 s. optB88-vdW is close kin to rev-vdW-DF2, and RPBE has no dispersion, which can give a molecule a false barrier to landing. The model has only the film's own surface and buries free carbon only where a quantity says so, so it can miss the decomposition that ends a real window. It assumes that by-products never return, so that an uphill cycle can run, that a dose of Si or B limits itself, and that just one layer of a compound film can react in a cycle, and mixes freely. It also assumes that H and a co-reactant's own species don't crowd the precursor's, though in DFT's layers they do. Many windows rest on that, so a note gives rev-vdW-DF2's value with shared crowding where it differs. Each cycle has its own list of steps, whose choice can change a carbon-bearing precursor's growth hundreds of times, and decide whether there is any. A full layer can jam, since a step's products need their whole size in it, which can give a false lack of growth. Growth can be very sensitive to those sizes: making one residue 7% smaller cut one cycle's a hundredfold, and giving fragments that differ only in H their own sizes, in place of one, moved some onsets by over 200 K, in several functionals alike. Growth counts as the film's where it's near its composition, the precursor doesn't go on depositing with its residues, and no one foreign solid stays favoured, with over one atom a nm² of its foreign elements on the face, through all the doses (in unlimited growth, the precursor's) of the last cycle, or of most of the last ones where they swing. One usually is after some dose, so a real film may be impure. Growth doesn't count as self-limited where a longer dose of the precursor, or of a co-reactant with Al or Zn, was found to raise the deposit steeply, to several layers. All four functionals put every checked deposition from a halide, a carbonyl or RuO4 too far uphill, by about half of its enthalpy's mean size, so a lack of growth, or etching, may be false even where they agree. This model missed our pass mark against published processes (70% of each outcome right, and temperatures within 50 K, better than guessing their median and 75% in order). So did an earlier version, whose cases guided its changes. It ran at its own doses, on flat faces, and is fitted to no case, but wasn't built blind to any. Growth counted, self-limited or not, at any temperature that the paper tried, unless one foreign solid stayed favoured. The figures are rev-vdW-DF2's. Its new cases are too few for a pass. Of 6 processes that grew the metal, it grew it in 3, but all of those are just old cases with one more dose. In 6 that grew an oxide or a nitride, it grew no metal, but nothing else either. For 7 precursors, its temperatures of decomposition were a mean 219 K from the published ones (42% of the absolute temperature; +162 K with its sign), or 120 K (23%; +40 K) if their carbon can become graphite, against 85 K for guessing their median. Many of the published ones are only upper bounds, and one is disputed. On the old cases, which are no test of the changes, it grew the metal in 19 of the 24 that did (RPBE in 4, and rev-vdW-DF2 in 2 if every adsorbate crowds every other), and wrongly in 3 of the 11 that didn't. It was off by 78 K (16%; +58 K) in 18 lowest reported temperatures of growth, against 47 K for guessing, and by 267 K (50%; +255 K) in 8 of decomposition, or 126 K (24%; +37 K) with graphite, against 86 K. Temperatures outside 50 to 650 °C count as those ends, and without graphite 9 of the 15 precursors didn't decompose below 650 °C. Most of the processes that grew the metal burn the ligands of Ru, Rh or Ir, and none confirms the model's growth from a chloride, or of a silicide or an aluminide. The model also missed our pass mark on published processes for Co, Cu, Ni, Pt, W and four nitrides, with no silicide or aluminide among them. They were listed beforehand, but the model was then changed after runs on closely related cycles, and a few weren't calculated. In rev-vdW-DF2 it grew the metal in 13 of 15 that did (7 if every adsorbate crowds every other, and 4 in RPBE), though two of those were only a Cu precursor's own decomposition. The count stayed at 13 until more of nitrogen's steps were added, which made it 14, but that came after these results had been seen, so the gain is no test. It grew the metal in just 2 of 12 more that had been set aside as poorer tests. It grew a conducting nitride in 2 of 10 that did, and only from 450 °C. Of 28 that gave an oxide, another nitride or nothing, it wrongly grew the conductor in 11 (4 with that crowding), and nothing in 14. With O₂ or O₃ as the only co-reactant, all 12 processes of Co, Cu, Ni and W really gave oxides, but it gave the metal in 7. It was off by a mean 122 K (23% of the absolute temperature; +89 K with its sign) in 11 lowest reported temperatures of growth, most of all on the nitrides, against 79 K for guessing their median. In 11 temperatures of decomposition, many only bounds and none on Cu or Ni, it was off by 264 K (51%; +264 K), or 135 K (26%; +84 K) with graphite, against 66 K. Those figures count as 650 °C the 2 that didn't grow below that, and the 7 that didn't decompose (1 with graphite)."], "members": [{"member": "RuAl(100)", "note": "None up to 923 K in RPBE. Perhaps lower in rev-vdW-DF2 and optB88-vdW. Any metal from the precursor by itself grows at this compound face's rates, though it would soon cover the face, so such growth may be false. The precursor's carbon has no sink in the model's main runs, so any that stays shuts the face, and limits the growth by assumption. A lack of deposition by the precursor alone, or a window's upper end, is therefore no sign that it's stable. In the other limit, if its carbon can also become graphite with no barrier, which may be too easy, the precursor alone first goes on depositing at 475 °C in rev-vdW-DF2. Only bare C atoms and chains become graphite, so any other fragments can jam the face, and delay that by over 100 K.", "rev-vdW-DF2": 323.0, "r²SCAN+rVV10": 848.0, "optB88-vdW": 323.0}, {"member": "RuAl(110)", "note": "None up to 923 K in RPBE. Perhaps lower in rev-vdW-DF2, r²SCAN+rVV10 and optB88-vdW. The precursor's carbon has no sink in the model's main runs, so any that stays shuts the face, and limits the growth by assumption. A lack of deposition by the precursor alone, or a window's upper end, is therefore no sign that it's stable. In the other limit, if its carbon can also become graphite with no barrier, which may be too easy, the precursor alone first goes on depositing at 250 °C in rev-vdW-DF2. Only bare C atoms and chains become graphite, so any other fragments can jam the face, and delay that by over 100 K.", "rev-vdW-DF2": 323.0, "r²SCAN+rVV10": 323.0, "optB88-vdW": 323.0}], "agreement": {"margin": 25.0, "all methods": {"on_each_member's_sign": {"agree": 2, "disagree": 0}, "on_each_pair's_order": {"agree": 0, "disagree": 0, "too_close_to_tell": 1}}, "r²SCAN+rVV10 against rev-vdW-DF2": {"on_each_member's_sign": {"agree": 2, "disagree": 0}, "on_each_pair's_order": {"agree": 0, "disagree": 0, "too_close_to_tell": 1}, "mean_difference": 262.0, "mean_absolute_difference_as_percent_of_the_mean_size": 81.3, "mean_absolute_difference_in_changes_between_members_as_percent_of_their_mean_size": null}, "optB88-vdW against rev-vdW-DF2": {"on_each_member's_sign": {"agree": 2, "disagree": 0}, "on_each_pair's_order": {"agree": 0, "disagree": 0, "too_close_to_tell": 1}, "mean_difference": 0.0, "mean_absolute_difference_as_percent_of_the_mean_size": 0.0, "mean_absolute_difference_in_changes_between_members_as_percent_of_their_mean_size": null}}}, {"quantity": "the lowest temperature at which the precursor by itself goes on depositing if its carbon can also become graphite with no barrier, in K", "methods_and_checks": ["Our own mean-field simulations of thermal ALD on one face of the film, every 25 °C from 50 to 650 °C, with rate constants from plane-wave DFT: rev-vdW-DF2's structures and vibrations, and each functional's single points. Doses are 10 Pa of the precursor for 2 s and 100 Pa of each co-reactant for 10 s. optB88-vdW is close kin to rev-vdW-DF2, and RPBE has no dispersion, which can give a molecule a false barrier to landing. The model has only the film's own surface and buries free carbon only where a quantity says so, so it can miss the decomposition that ends a real window. It assumes that by-products never return, so that an uphill cycle can run, that a dose of Si or B limits itself, and that just one layer of a compound film can react in a cycle, and mixes freely. It also assumes that H and a co-reactant's own species don't crowd the precursor's, though in DFT's layers they do. Many windows rest on that, so a note gives rev-vdW-DF2's value with shared crowding where it differs. Each cycle has its own list of steps, whose choice can change a carbon-bearing precursor's growth hundreds of times, and decide whether there is any. A full layer can jam, since a step's products need their whole size in it, which can give a false lack of growth. Growth can be very sensitive to those sizes: making one residue 7% smaller cut one cycle's a hundredfold, and giving fragments that differ only in H their own sizes, in place of one, moved some onsets by over 200 K, in several functionals alike. Growth counts as the film's where it's near its composition, the precursor doesn't go on depositing with its residues, and no one foreign solid stays favoured, with over one atom a nm² of its foreign elements on the face, through all the doses (in unlimited growth, the precursor's) of the last cycle, or of most of the last ones where they swing. One usually is after some dose, so a real film may be impure. Growth doesn't count as self-limited where a longer dose of the precursor, or of a co-reactant with Al or Zn, was found to raise the deposit steeply, to several layers. All four functionals put every checked deposition from a halide, a carbonyl or RuO4 too far uphill, by about half of its enthalpy's mean size, so a lack of growth, or etching, may be false even where they agree. This model missed our pass mark against published processes (70% of each outcome right, and temperatures within 50 K, better than guessing their median and 75% in order). So did an earlier version, whose cases guided its changes. It ran at its own doses, on flat faces, and is fitted to no case, but wasn't built blind to any. Growth counted, self-limited or not, at any temperature that the paper tried, unless one foreign solid stayed favoured. The figures are rev-vdW-DF2's. Its new cases are too few for a pass. Of 6 processes that grew the metal, it grew it in 3, but all of those are just old cases with one more dose. In 6 that grew an oxide or a nitride, it grew no metal, but nothing else either. For 7 precursors, its temperatures of decomposition were a mean 219 K from the published ones (42% of the absolute temperature; +162 K with its sign), or 120 K (23%; +40 K) if their carbon can become graphite, against 85 K for guessing their median. Many of the published ones are only upper bounds, and one is disputed. On the old cases, which are no test of the changes, it grew the metal in 19 of the 24 that did (RPBE in 4, and rev-vdW-DF2 in 2 if every adsorbate crowds every other), and wrongly in 3 of the 11 that didn't. It was off by 78 K (16%; +58 K) in 18 lowest reported temperatures of growth, against 47 K for guessing, and by 267 K (50%; +255 K) in 8 of decomposition, or 126 K (24%; +37 K) with graphite, against 86 K. Temperatures outside 50 to 650 °C count as those ends, and without graphite 9 of the 15 precursors didn't decompose below 650 °C. Most of the processes that grew the metal burn the ligands of Ru, Rh or Ir, and none confirms the model's growth from a chloride, or of a silicide or an aluminide. The model also missed our pass mark on published processes for Co, Cu, Ni, Pt, W and four nitrides, with no silicide or aluminide among them. They were listed beforehand, but the model was then changed after runs on closely related cycles, and a few weren't calculated. In rev-vdW-DF2 it grew the metal in 13 of 15 that did (7 if every adsorbate crowds every other, and 4 in RPBE), though two of those were only a Cu precursor's own decomposition. The count stayed at 13 until more of nitrogen's steps were added, which made it 14, but that came after these results had been seen, so the gain is no test. It grew the metal in just 2 of 12 more that had been set aside as poorer tests. It grew a conducting nitride in 2 of 10 that did, and only from 450 °C. Of 28 that gave an oxide, another nitride or nothing, it wrongly grew the conductor in 11 (4 with that crowding), and nothing in 14. With O₂ or O₃ as the only co-reactant, all 12 processes of Co, Cu, Ni and W really gave oxides, but it gave the metal in 7. It was off by a mean 122 K (23% of the absolute temperature; +89 K with its sign) in 11 lowest reported temperatures of growth, most of all on the nitrides, against 79 K for guessing their median. In 11 temperatures of decomposition, many only bounds and none on Cu or Ni, it was off by 264 K (51%; +264 K), or 135 K (26%; +84 K) with graphite, against 66 K. Those figures count as 650 °C the 2 that didn't grow below that, and the 7 that didn't decompose (1 with graphite)."], "members": [{"member": "RuAl(100)", "note": "No temperature can be given in r²SCAN+rVV10 and RPBE. Any metal from the precursor by itself grows at this compound face's rates, though it would soon cover the face, so such growth may be false. The precursor's carbon has no sink in the model's main runs, so any that stays shuts the face, and limits the growth by assumption. A lack of deposition by the precursor alone, or a window's upper end, is therefore no sign that it's stable. In the other limit, if its carbon can also become graphite with no barrier, which may be too easy, the precursor alone first goes on depositing at 475 °C in rev-vdW-DF2. Only bare C atoms and chains become graphite, so any other fragments can jam the face, and delay that by over 100 K.", "rev-vdW-DF2": 748.0, "optB88-vdW": 723.0}, {"member": "RuAl(110)", "note": "No temperature can be given in RPBE. With shared crowding, 598 K. The precursor's carbon has no sink in the model's main runs, so any that stays shuts the face, and limits the growth by assumption. A lack of deposition by the precursor alone, or a window's upper end, is therefore no sign that it's stable. In the other limit, if its carbon can also become graphite with no barrier, which may be too easy, the precursor alone first goes on depositing at 250 °C in rev-vdW-DF2. Only bare C atoms and chains become graphite, so any other fragments can jam the face, and delay that by over 100 K.", "rev-vdW-DF2": 523.0, "r²SCAN+rVV10": 473.0, "optB88-vdW": 573.0}], "agreement": {"margin": 25.0, "all methods": {"on_each_member's_sign": {"agree": 2, "disagree": 0}, "on_each_pair's_order": {"agree": 1, "disagree": 0}}, "optB88-vdW against rev-vdW-DF2": {"on_each_member's_sign": {"agree": 2, "disagree": 0}, "on_each_pair's_order": {"agree": 1, "disagree": 0}, "mean_difference": 12.5, "mean_absolute_difference_as_percent_of_the_mean_size": 5.9, "mean_absolute_difference_in_changes_between_members_as_percent_of_their_mean_size": 33.3}}}, {"quantity": "the width of the film's window of self-limited growth up to 400 °C, in K (25 for each temperature in it)", "methods_and_checks": ["Our own mean-field simulations of thermal ALD on one face of the film, every 25 °C from 50 to 650 °C, with rate constants from plane-wave DFT: rev-vdW-DF2's structures and vibrations, and each functional's single points. Doses are 10 Pa of the precursor for 2 s and 100 Pa of each co-reactant for 10 s. optB88-vdW is close kin to rev-vdW-DF2, and RPBE has no dispersion, which can give a molecule a false barrier to landing. The model has only the film's own surface and buries free carbon only where a quantity says so, so it can miss the decomposition that ends a real window. It assumes that by-products never return, so that an uphill cycle can run, that a dose of Si or B limits itself, and that just one layer of a compound film can react in a cycle, and mixes freely. It also assumes that H and a co-reactant's own species don't crowd the precursor's, though in DFT's layers they do. Many windows rest on that, so a note gives rev-vdW-DF2's value with shared crowding where it differs. Each cycle has its own list of steps, whose choice can change a carbon-bearing precursor's growth hundreds of times, and decide whether there is any. A full layer can jam, since a step's products need their whole size in it, which can give a false lack of growth. Growth can be very sensitive to those sizes: making one residue 7% smaller cut one cycle's a hundredfold, and giving fragments that differ only in H their own sizes, in place of one, moved some onsets by over 200 K, in several functionals alike. Growth counts as the film's where it's near its composition, the precursor doesn't go on depositing with its residues, and no one foreign solid stays favoured, with over one atom a nm² of its foreign elements on the face, through all the doses (in unlimited growth, the precursor's) of the last cycle, or of most of the last ones where they swing. One usually is after some dose, so a real film may be impure. Growth doesn't count as self-limited where a longer dose of the precursor, or of a co-reactant with Al or Zn, was found to raise the deposit steeply, to several layers. All four functionals put every checked deposition from a halide, a carbonyl or RuO4 too far uphill, by about half of its enthalpy's mean size, so a lack of growth, or etching, may be false even where they agree. This model missed our pass mark against published processes (70% of each outcome right, and temperatures within 50 K, better than guessing their median and 75% in order). So did an earlier version, whose cases guided its changes. It ran at its own doses, on flat faces, and is fitted to no case, but wasn't built blind to any. Growth counted, self-limited or not, at any temperature that the paper tried, unless one foreign solid stayed favoured. The figures are rev-vdW-DF2's. Its new cases are too few for a pass. Of 6 processes that grew the metal, it grew it in 3, but all of those are just old cases with one more dose. In 6 that grew an oxide or a nitride, it grew no metal, but nothing else either. For 7 precursors, its temperatures of decomposition were a mean 219 K from the published ones (42% of the absolute temperature; +162 K with its sign), or 120 K (23%; +40 K) if their carbon can become graphite, against 85 K for guessing their median. Many of the published ones are only upper bounds, and one is disputed. On the old cases, which are no test of the changes, it grew the metal in 19 of the 24 that did (RPBE in 4, and rev-vdW-DF2 in 2 if every adsorbate crowds every other), and wrongly in 3 of the 11 that didn't. It was off by 78 K (16%; +58 K) in 18 lowest reported temperatures of growth, against 47 K for guessing, and by 267 K (50%; +255 K) in 8 of decomposition, or 126 K (24%; +37 K) with graphite, against 86 K. Temperatures outside 50 to 650 °C count as those ends, and without graphite 9 of the 15 precursors didn't decompose below 650 °C. Most of the processes that grew the metal burn the ligands of Ru, Rh or Ir, and none confirms the model's growth from a chloride, or of a silicide or an aluminide. The model also missed our pass mark on published processes for Co, Cu, Ni, Pt, W and four nitrides, with no silicide or aluminide among them. They were listed beforehand, but the model was then changed after runs on closely related cycles, and a few weren't calculated. In rev-vdW-DF2 it grew the metal in 13 of 15 that did (7 if every adsorbate crowds every other, and 4 in RPBE), though two of those were only a Cu precursor's own decomposition. The count stayed at 13 until more of nitrogen's steps were added, which made it 14, but that came after these results had been seen, so the gain is no test. It grew the metal in just 2 of 12 more that had been set aside as poorer tests. It grew a conducting nitride in 2 of 10 that did, and only from 450 °C. Of 28 that gave an oxide, another nitride or nothing, it wrongly grew the conductor in 11 (4 with that crowding), and nothing in 14. With O₂ or O₃ as the only co-reactant, all 12 processes of Co, Cu, Ni and W really gave oxides, but it gave the metal in 7. It was off by a mean 122 K (23% of the absolute temperature; +89 K with its sign) in 11 lowest reported temperatures of growth, most of all on the nitrides, against 79 K for guessing their median. In 11 temperatures of decomposition, many only bounds and none on Cu or Ni, it was off by 264 K (51%; +264 K), or 135 K (26%; +84 K) with graphite, against 66 K. Those figures count as 650 °C the 2 that didn't grow below that, and the 7 that didn't decompose (1 with graphite)."], "members": [{"member": "RuAl(100)", "note": "Any metal from the precursor by itself grows at this compound face's rates, though it would soon cover the face, so such growth may be false. The precursor's carbon has no sink in the model's main runs, so any that stays shuts the face, and limits the growth by assumption. A lack of deposition by the precursor alone, or a window's upper end, is therefore no sign that it's stable. In the other limit, if its carbon can also become graphite with no barrier, which may be too easy, the precursor alone first goes on depositing at 475 °C in rev-vdW-DF2. Only bare C atoms and chains become graphite, so any other fragments can jam the face, and delay that by over 100 K.", "rev-vdW-DF2": 0.0, "r²SCAN+rVV10": 0.0, "optB88-vdW": 0.0, "RPBE": 0.0}, {"member": "RuAl(110)", "note": "The precursor's carbon has no sink in the model's main runs, so any that stays shuts the face, and limits the growth by assumption. A lack of deposition by the precursor alone, or a window's upper end, is therefore no sign that it's stable. In the other limit, if its carbon can also become graphite with no barrier, which may be too easy, the precursor alone first goes on depositing at 250 °C in rev-vdW-DF2. Only bare C atoms and chains become graphite, so any other fragments can jam the face, and delay that by over 100 K.", "rev-vdW-DF2": 0.0, "r²SCAN+rVV10": 0.0, "optB88-vdW": 0.0, "RPBE": 0.0}], "agreement": {"margin": 25.0, "all methods but RPBE": {"on_each_member's_sign": {"agree": 0, "disagree": 0, "too_close_to_tell": 2}, "on_each_pair's_order": {"agree": 0, "disagree": 0, "too_close_to_tell": 1}}, "all methods": {"on_each_member's_sign": {"agree": 0, "disagree": 0, "too_close_to_tell": 2}, "on_each_pair's_order": {"agree": 0, "disagree": 0, "too_close_to_tell": 1}}, "r²SCAN+rVV10 against rev-vdW-DF2": {"on_each_member's_sign": {"agree": 0, "disagree": 0, "too_close_to_tell": 2}, "on_each_pair's_order": {"agree": 0, "disagree": 0, "too_close_to_tell": 1}, "mean_difference": 0.0, "mean_absolute_difference_as_percent_of_the_mean_size": null, "mean_absolute_difference_in_changes_between_members_as_percent_of_their_mean_size": null}, "optB88-vdW against rev-vdW-DF2": {"on_each_member's_sign": {"agree": 0, "disagree": 0, "too_close_to_tell": 2}, "on_each_pair's_order": {"agree": 0, "disagree": 0, "too_close_to_tell": 1}, "mean_difference": 0.0, "mean_absolute_difference_as_percent_of_the_mean_size": null, "mean_absolute_difference_in_changes_between_members_as_percent_of_their_mean_size": null}, "RPBE against rev-vdW-DF2": {"on_each_member's_sign": {"agree": 0, "disagree": 0, "too_close_to_tell": 2}, "on_each_pair's_order": {"agree": 0, "disagree": 0, "too_close_to_tell": 1}, "mean_difference": 0.0, "mean_absolute_difference_as_percent_of_the_mean_size": null, "mean_absolute_difference_in_changes_between_members_as_percent_of_their_mean_size": null}}}]}